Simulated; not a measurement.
{"formula": "NaReO2F2", "space_group": "Cmcm", "property": "magnetic ground state among collinear orders", "method": {"name": "r²SCAN", "program": "dft", "known_error": "On oxides and halides that come out as metals without a U in our tests, it told rightly whether a magnet has a net moment or is an antiferromagnet in 25 of 44, and gave moments to 32 of 38 that have no magnetic order. Its competing phases and elements may have used any of our builds. Put on one zero, their energies agreed within 0.13 meV per atom in nine of ten, but about one magnetic run in fifty ended in another state."}, "notes": ["The moments are spins alone, and a site's is that within a sphere whose radius is about 0.4 of its atom's shortest bond.", "The values with spin–orbit coupling rest on a further run, with no atom moved and the spins started along c. All the others leave it out.", "Without a U, r²SCAN can turn an insulating oxide or halide with moments into a metal.", "r²SCAN can give a metal moments that are too large, or that the real one lacks, and can choose the wrong order."], "caution": "Some of these results are doubtful; see the notes after them.", "values": {"magnetic_order": "antiferromagnetic", "kind_of_order_is_decided_in_this_method": true, "net_moment_μB_per_formula_unit": 0.0, "site_moments_μB": {"Re": [0.26, -0.26]}, "with_spin_orbit": {"sizes_of_spin_moments_μB": {"Re": 0.25}}, "without_it_on_the_same_k_points": {"sizes_of_spin_moments_μB": {"Re": 0.34}}, "list_of_orders": [{"order": "spins opposed in all of the Re–Re pairs at 3.68 Å, none at 3.74 Å and none at 6.29 Å", "energy_meV_per_magnetic_atom": -11.1}, {"order": "the ground state's order (spins opposed in all of the Re–Re pairs at 3.68 Å, none at 3.74 Å and all at 6.29 Å)", "energy_meV_per_magnetic_atom": -11.1}, {"order": "spins opposed in all of the Re–Re pairs at 3.68 Å, all at 3.74 Å and half at 6.29 Å", "energy_meV_per_magnetic_atom": -3.6}, {"order": "no moments", "energy_meV_per_magnetic_atom": 0}]}, "structure": {"cell": {"a": 3.742, "b": 15.623, "c": 5.47}, "sites": [["Na", "4c", 0, 0.3012, 0.25], ["Re", "4c", 0, 0.0788, 0.25], ["O", "4a", 0, 0, 0], ["O", "4c", 0, 0.5883, 0.25], ["F", "8f", 0, 0.1766, 0.0055]], "relaxed_in": "r²SCAN", "starting_structure": "a guess, made by putting other elements into another crystal's structure, and relaxing or resizing it with learned potentials"}, "ground_state": {"method": "r²SCAN", "program": "dft", "energy_above_hull_meV_per_atom": 0}, "notes_on_the_results": {"notes": ["By their coarse meshes of k-points, the list's energies can be several meV off.", "Spins are opposed in all of the Re–Re pairs at 3.68 Å and in none at 3.74 Å. The spins form alternating (001) layers, 2.7 Å apart. The pairs that O bridges at over 140° are Re–O–Re at 3.68 Å (180°), all opposed; and Re–O–Re at 3.74 Å (171°), all parallel.", "This is the lowest state found from nine collinear starts. The list's distances and energies, per Re, are from rougher runs with fewer k-points, on the structure relaxed from parallel spins. With the two compared states relaxed and with the full k-points, this state lies 4.3 meV per Re below the state without moments."]}}